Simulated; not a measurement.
{"formula": "TiAt2", "space_group": "P-3m1", "property": "effective masses", "method": {"name": "r²SCAN+rVV10 without spin–orbit coupling or phonons, as the bare bands' conductivity masses, averaged over each edge's carriers at 300 K", "program": "The DFT code and BoltzTraP2 26.3.1"}, "notes": ["A carrier's mass is the harmonic mean over directions.", "The distance to the next band is the least at one k-point, among the states within 0.1 eV of the edge.", "The masses are averaged over magnetic domains.", "Spin–orbit coupling on its heavy atoms can change the masses markedly.", "The moments are held in their order, which a real crystal may have lost at 300 K. Another order, even of nearly the same energy, can halve or double a heavy mass.", "The remaining notes are on the crystal's structure and ground state.", "Nearly all the compounds of At from which the hull is built are copies of like elements' compounds, so a missing competing phase is likelier than usual.", "Spin–orbit coupling, left out unless a result names it, is strong in At. In our r²SCAN tests it raised four astatides' formation energies by 0.2 eV per At atom, lowered KAtF₄'s by as much, and narrowed the astatides' gaps by up to 0.9 eV.", "A non-collinear magnetic order, of which none was calculated, may be lower.", "Without a U, the gap in r²SCAN+rVV10 of a compound with moments on an open d shell can be several times too narrow.", "r²SCAN+rVV10 can choose the wrong magnetic order, or give one to a crystal that really has none."], "caution": "Some of these results are doubtful; see the notes after them.", "structure": {"cell": {"a": 4.233, "c": 6.988}, "sites": [["Ti", "1a", 0, 0, 0], ["At", "2d", "1/3", "2/3", 0.2485]], "relaxed_in": "r²SCAN+rVV10", "starting_structure": "a guess, made by putting other elements into another crystal's structure, with its cell estimated from like compounds, by learned potentials and a fit to DFT's volumes"}, "values": {"electron_mass_mₑ": 2.8, "electron_masses_by_direction_mₑ": {"in the ab plane": 2.2, "along c": 6.5}, "electron_density_of_states_mass_mₑ": 3.0, "effective_density_of_conduction_states_at_300_K_per_cm3": 1.3e+20, "distance_to_the_next_conduction_band_of_its_spin_eV": 0.6, "hole_mass_mₑ": 3.7, "hole_masses_by_direction_mₑ": {"in the ab plane": 2.9, "along c": 8.2}, "hole_density_of_states_mass_mₑ": 7.6, "effective_density_of_valence_states_at_300_K_per_cm3": 5.2e+20, "distance_to_the_next_valence_band_of_its_spin_eV": 0.01}, "ground_state": {"method": "r²SCAN+rVV10", "program": "dft", "energy_above_hull_meV_per_atom": 0, "magnetic_order": "antiferromagnetic"}, "notes_on_the_results": {"notes": ["The gap of these bands, 0.75 eV, is well under HSE06's, 2.28, but HSE06 can overstate the gaps of such compounds, so either may be the nearer.", "The magnetic cell is twice as large as the crystal's primitive cell. That folds the bands, so the next band can be the same one, brought from another wavevector.", "The remaining notes are on the crystal's structure and ground state.", "In its magnetic order, a distortion strains the crystal by up to 0.2%, which is averaged out in the structure that is given."], "on_the_method": {"known_error": "We have no test on magnets or on bands as narrow as its holes', whose masses depend strongly on the functional, and whose real carriers often hop as small polarons."}}, "run_times": {"this_property": ["r²SCAN+rVV10 single point with band energies, 6 runs (6 atoms, 288 k-points, spin-polarised): from 34 s (bands at 72 k-points) to 80 s (bands at 320 k-points) on 16 vCPUs (Intel Xeon), summing to 6.6 min.", "BoltzTraP2, band interpolation and Boltzmann transport (6 atoms, 6 bands, 619 irreducible k-points): 25 s on 4 vCPUs (AMD EPYC).", "Together these used 1.8 vCPU-hours."]}}